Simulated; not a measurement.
{"formula": "RaReH9", "space_group": "P6_3/mmc", "property": "orbital make-up of the electronic states", "method": {"name": "r²SCAN, with Löwdin's projections of the states", "program": "our DFT code", "known_error": "In our tests on 61 crystals, our DFT code and VASP agreed within 0.05 eV on a centre and 1 point on a share nine times in ten, but another choice of orbitals often changes a share by 10 to 60% of itself, and typically moves a centre by 0.1 eV, or by 0.3 for an early metal's d and 0.7 for a metal's p."}, "notes": ["Our DFT code projects the states on free atoms' orbitals, made orthogonal by Löwdin's method, and our own script averages over energy, so counts and shares are approximate.", "A shell's centre is the mean energy of the middle 80% of its filled states, over all its element's atoms, and its marks are the means around their 10% and 90% points. Its count includes its share of the bonds, so a formally empty shell has one too.", "Energies are from the valence-band top, and states are counted down to −12 eV. A shell may have gaps between its marks, so its centre is a mean and needn't be a level. Weight in a distant band can pull a mark far out, and the centre too.", "The shares of the highest filled and the lowest empty state are means over any states that are degenerate with them. Those within 0.3 eV can differ, since a flatter band nearby can outweigh that state.", "The rest of the states lies in shells that aren't named, such as most elements' outer s, or in no orbital, as between the atoms. Most metals' empty p shells aren't projected on, so their neighbours' counts and shares take in part of that weight.", "The empty d shell of Ra is projected on for the shares, and not for the counts.", "The d shell of Ra is wide enough to take in part of the neighbours' states, so its weight in the filled states can be too high.", "These states are calculated without spin–orbit coupling, which would split Re 5d.", "The remaining notes are on the crystal's structure and ground state.", "Nearly all the compounds of Ra from which the hull is built are copies of like elements' compounds, so a missing competing phase is likelier than usual.", "The gap in r²SCAN is typically 20 to 30% too narrow, by our tests.", "With spin–orbit coupling a gap in r²SCAN is usually too narrow, so it needn't be nearer the real one than the gap without."], "values": {"filled_shells": {"Re 5d": {"electrons_per_atom": 6.0, "centre_eV": -1.56, "lower_mark_eV": -2.2, "upper_mark_eV": -0.5}, "H 1s": {"electrons_per_atom": 1.2, "centre_eV": -1.57, "lower_mark_eV": -4.8, "upper_mark_eV": -0.4}}, "shares_within_0.3_eV_of_the_valence_band_top_percent": {"H 1s": 76, "Re 5d": 17, "Ra 6d": 4, "the rest": 3}, "shares_within_0.3_eV_of_the_conduction_band_bottom_percent": {"Ra 6d": 42, "Re 5d": 42, "H 1s": 13, "the rest": 3}, "shares_of_the_highest_filled_state_percent": {"H 1s": 89, "Re 5d": 8, "the rest": 4}, "shares_of_the_lowest_empty_state_percent": {"Re 5d": 46, "Ra 6d": 39, "H 1s": 11, "the rest": 3}}, "structure": {"cell": {"a": 5.315, "c": 9.908}, "sites": [["Ra", "2a", 0, 0, 0], ["Re", "2c", "1/3", "2/3", 0.25], ["H", "6h", 0.1531, 0.3062, 0.25], ["H", "12k", 0.4645, 0.929, 0.1293]], "relaxed_in": "r²SCAN", "starting_structure": "a guess, made by putting other elements into another crystal's structure, with its cell estimated from like compounds, by learned potentials and a fit to DFT's volumes"}, "ground_state": {"method": "r²SCAN", "program": "our DFT code", "energy_above_hull_meV_per_atom": 0, "magnetic_order": "none"}, "run_times": {"this_property": ["Our DFT code, r²SCAN single point with density of states, 2 runs (22 atoms, 108 k-points, 864-point k-mesh for the density of states): 10 to 13 s each on 16 vCPUs (Intel Xeon).", "Of these, the runs added for the analysis of the shells (methods run: r²SCAN) used 3.5 vCPU-minutes.", "Of these, the runs added for the analysis of the band edges (methods run: r²SCAN) used 2.7 vCPU-minutes.", "A calculation may also rest on runs that weren't added for it."]}}